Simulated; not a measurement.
{"formula": "Bi2HgF12", "space_group": "P-1", "property": "orbital make-up of the electronic states", "method": {"name": "r²SCAN+rVV10, with Löwdin's projections of the states", "program": "our DFT code", "known_error": "In our tests on 61 crystals, our DFT code and VASP agreed within 0.05 eV on a centre and 1 point on a share nine times in ten, but another choice of orbitals often changes a share by 10 to 60% of itself, and typically moves a centre by 0.1 eV, or by 0.3 for an early metal's d and 0.7 for a metal's p."}, "notes": ["Our DFT code projects the states on free atoms' orbitals, made orthogonal by Löwdin's method, and our own script averages over energy, so counts and shares are approximate.", "A shell's centre is the mean energy of the middle 80% of its filled states, over all its element's atoms, and its marks are the means around their 10% and 90% points. Its count includes its share of the bonds, so a formally empty shell has one too.", "What a shell has below the lowest energy that is counted, as in the 2s bands of N, O and F, is left out, so its count can be short.", "Energies are from the valence-band top, and states are counted down to −12 eV, or −17 for Bi 6s and Hg 5d. A shell may have gaps between its marks, so its centre is a mean and needn't be a level. Weight in a distant band can pull a mark far out, and the centre too.", "The shares of the highest filled and the lowest empty state are means over any states that are degenerate with them. Those within 0.3 eV can differ, since a flatter band nearby can outweigh that state.", "The rest of the states lies in shells that aren't named, such as most elements' outer s, or in no orbital, as between the atoms. Most metals' empty p shells aren't projected on, so their neighbours' counts and shares take in part of that weight.", "These states are calculated without spin–orbit coupling, which would split Bi 6p and Hg 5d.", "The remaining notes are on the crystal's structure and ground state.", "The gap of a halide in r²SCAN+rVV10 is typically 25 to 35% too narrow, by our tests.", "With spin–orbit coupling a gap in r²SCAN+rVV10 is usually too narrow, so it needn't be nearer the real one than the gap without."], "values": {"filled_shells": {"Bi 6s": {"electrons_per_atom": 0.9, "centre_eV": -8.12, "lower_mark_eV": -8.2, "upper_mark_eV": -7.3}, "Bi 6p": {"electrons_per_atom": 0.8, "centre_eV": -3.45, "lower_mark_eV": -4.6, "upper_mark_eV": -1.9}, "Hg 5d": {"electrons_per_atom": 9.9, "centre_eV": -3.11, "lower_mark_eV": -4.7, "upper_mark_eV": -0.5}, "F 2p": {"electrons_per_atom": 5.5, "centre_eV": -1.72, "lower_mark_eV": -4.1, "upper_mark_eV": -0.6}}, "shares_within_0.3_eV_of_the_valence_band_top_percent": {"F 2p": 68, "Hg 5d": 31, "the rest": 1}, "shares_within_0.3_eV_of_the_conduction_band_bottom_percent": {"F 2p": 43, "Bi 6s": 31, "Bi 6p": 1, "the rest": 25}, "shares_of_the_highest_filled_state_percent": {"F 2p": 64, "Hg 5d": 35, "the rest": 1}, "shares_of_the_lowest_empty_state_percent": {"F 2p": 41, "Bi 6s": 31, "the rest": 28}}, "structure": {"cell": {"a": 5.04, "b": 5.603, "c": 8.808, "alpha": 102.97, "beta": 92.12, "gamma": 114.78}, "sites": [["Bi", "2i", 0.236, 0.4717, 0.7168], ["Hg", "1a", 0, 0, 0], ["F", "2i", 0.1856, 0.7322, 0.6139], ["F", "2i", 0.1853, 0.7627, 0.2815], ["F", "2i", 0.2284, 0.7207, 0.927], ["F", "2i", 0.3158, 0.2591, 0.8612], ["F", "2i", 0.3047, 0.243, 0.5332], ["F", "2i", 0.3182, 0.2913, 0.2248]], "relaxed_in": "r²SCAN+rVV10", "starting_structure": "a guess, made by putting other elements into another crystal's structure, and relaxing or resizing it with learned potentials"}, "ground_state": {"method": "r²SCAN+rVV10", "program": "our DFT code", "energy_above_hull_meV_per_atom": 0, "magnetic_order": "none"}, "run_times": {"this_property": ["Our DFT code, r²SCAN+rVV10 single point with density of states (15 atoms, 90 k-points, 1,008-point k-mesh for the density of states): 71 s on 16 vCPUs (Intel Xeon)."]}}